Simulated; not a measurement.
{"formula": "Cs2LiCuH4", "space_group": "Fddd", "property": "orbital make-up of the electronic states", "method": {"name": "r²SCAN, with Löwdin's projections of the states", "program": "our DFT code", "known_error": "In our tests on 61 crystals, our DFT code and VASP agreed within 0.05 eV on a centre and 1 point on a share nine times in ten, but another choice of orbitals often changes a share by 10 to 60% of itself, and typically moves a centre by 0.1 eV, or by 0.3 for an early metal's d and 0.7 for a metal's p."}, "notes": ["Our DFT code projects the states on free atoms' orbitals, made orthogonal by Löwdin's method, and our own script averages over energy, so counts and shares are approximate.", "A shell's centre is the mean energy of the middle 80% of its filled states, over all its element's atoms, and its marks are the means around their 10% and 90% points. Its count includes its share of the bonds, so a formally empty shell has one too.", "Energies are from the valence-band top, and states are counted down to −12 eV, or −17 for Cs 5p. A shell may have gaps between its marks, so its centre is a mean and needn't be a level. Weight in a distant band can pull a mark far out, and the centre too.", "The shares of the highest filled and the lowest empty state are means over any states that are degenerate with them. Those within 0.3 eV can differ, since a flatter band nearby can outweigh that state.", "The empty d shell of Cs isn't projected on, so the other atoms' shares take in part of that weight.", "These states are calculated without spin–orbit coupling, which would split Cs 5p.", "The remaining notes are on the crystal's structure and ground state.", "The gap in r²SCAN is typically 20 to 30% too narrow, by our tests."], "caution": "Some of these results are doubtful; see the notes after them.", "values": {"filled_shells": {"Cs 5p": {"electrons_per_atom": 6.0, "centre_eV": -9.25, "lower_mark_eV": -9.8, "upper_mark_eV": -8.8}, "Cu 3d": {"electrons_per_atom": 9.8, "centre_eV": -1.47, "lower_mark_eV": -3.2, "upper_mark_eV": -0.3}, "H 1s": {"electrons_per_atom": 1.5, "centre_eV": -2.74, "lower_mark_eV": -4.9, "upper_mark_eV": -0.3}}, "shares_within_0.3_eV_of_the_valence_band_top_percent": {"Cu 3d": 51, "H 1s": 39, "the rest": 10}, "shares_within_0.3_eV_of_the_conduction_band_bottom_percent": {"H 1s": 3, "Cu 3d": 2, "the rest": 95}, "shares_of_the_highest_filled_state_percent": {"Cu 3d": 48, "H 1s": 46, "the rest": 6}, "shares_of_the_lowest_empty_state_percent": {"Cu 3d": 2, "H 1s": 1, "the rest": 97}}, "structure": {"origin_choice": 2, "cell": {"a": 4.782, "b": 12.098, "c": 21.98}, "sites": [["Cs", "16g", 0.125, 0.125, 0.298], ["Li", "8a", 0.125, 0.125, 0.125], ["Cu", "8b", 0.125, 0.125, 0.625], ["H", "32h", 0.0912, 0.2965, 0.8348]], "relaxed_in": "r²SCAN", "starting_structure": "a guess, made by putting other elements into another crystal's structure, and relaxing or resizing it with learned potentials"}, "ground_state": {"method": "r²SCAN", "program": "our DFT code", "energy_above_hull_meV_per_atom": 0, "magnetic_order": "none"}, "notes_on_the_results": {"notes": ["The highest energy at which Cs 5p holds most of the states is −8.71 eV, and the next band begins 3.40 eV above that.", "The rest of the states lies in shells that aren't named, such as most elements' outer s, or in no orbital, as between the atoms. At the conduction-band bottom it is so large that the named shells are a poor description. Most metals' empty p shells aren't projected on, so their neighbours' counts and shares take in part of that weight."]}, "run_times": {"this_property": ["Our DFT code, r²SCAN single point with density of states (16 atoms, 6×6×6 k-mesh, 13×13×13 k-mesh for the density of states): 89 s on 16 vCPUs (Intel Xeon)."]}}